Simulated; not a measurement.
{"series": "Selective deposition: HfCl₄ [hafnium tetrachloride] on a layer of each inhibitor on bare C54-TiSi₂(001)", "what_changes": "the inhibitor", "about": "These values are gathered from the members' own records, and the series may have further members that aren't given here. A pair of members is compared in the methods that have both. The methods disagree on it if two put it in opposite orders, each by more than any stated margin, and it's otherwise too close to tell if one is within that margin. Signs are counted likewise. A percentage is null where the mean size is within the margin. Agreement between methods doesn't show that they're right.", "quantities": [{"quantity": "the whole precursor's adsorption energy on the full layer, in eV", "methods_and_checks": ["Plane-wave PAW DFT on slabs in the DFT code. Learned potentials proposed the structures, r²SCAN+rVV10 converged them, and any other method is a single point on those. Energies have no zero-point terms. Each member has the fastest of its searched reactions, by transition-state theory at 250 °C and 10 Pa, so the sort can change along the series. A product can fall back until its by-product leaves, or until a further step uses it up, which is assumed to take a second. An H atom that splits off an arriving molecule on a metal is assumed not to return. The layer is one packing in a small periodic cell, on an ideal slab, and a missing molecule repeats in every cell. A real layer has a range of gaps, and boundaries and dirt, and can spread aside to make room. A co-reactant can also change it, as by hydrolysing a silane's remaining ligands. So these numbers don't say whether a real film grows. No barrier in a layer has been checked against a measurement. Forty cases on layers were searched again, from another seed and with twice the effort. In r²SCAN+rVV10, 76 bound states moved by 0.06 eV on average (5% of the binding), and three were lower by 0.2 to 0.9 eV. 126 reactions' tops moved by 0.15 eV (13% of their mean distance from the gas's level): 12 were lower by 0.2 to 1.3 eV, and 14 higher by 0.2 to 1.0. So the fastest rate at 250 °C moved over a hundredfold on 17 of 75 faces. Both searches share their potentials and their rules for sites, and can miss the same path. These are calculated steps on ideal slabs, and no forecast of whether or where a film grows, even where the methods agree. A rule that we built on such steps called 22 of 50 published cases of selective deposition rightly (44%), where always saying “no selectivity” gets 25."], "members": [{"member": "AcOH [acetic acid]", "r²SCAN+rVV10": -1.64, "rev-vdW-DF2": -1.44, "optB88-vdW": -1.66}, {"member": "BuPO₃H₂ [butylphosphonic acid]", "r²SCAN+rVV10": -1.36, "rev-vdW-DF2": -1.09, "optB88-vdW": -1.41}, {"member": "BuSH [butanethiol]", "r²SCAN+rVV10": -0.4, "rev-vdW-DF2": -0.36, "optB88-vdW": -0.56}, {"member": "Si(nPr)(OMe)₃ [trimethoxy(propyl)silane]", "r²SCAN+rVV10": -1.35, "rev-vdW-DF2": -1.21, "optB88-vdW": -1.4}, {"member": "SiMe₂(NMe₂)₂ [bis(dimethylamino)dimethylsilane]", "note": "It binds more strongly beyond a barrier to its entry.", "r²SCAN+rVV10": -0.46, "rev-vdW-DF2": -0.32, "optB88-vdW": -0.49}, {"member": "SiMe₃(NMe₂) [(dimethylamino)trimethylsilane]", "r²SCAN+rVV10": -3.56, "rev-vdW-DF2": -3.37, "optB88-vdW": -3.51}, {"member": "aniline", "r²SCAN+rVV10": -0.43, "rev-vdW-DF2": -0.31, "optB88-vdW": -0.49}, {"member": "butanal", "r²SCAN+rVV10": -1.66, "rev-vdW-DF2": -1.44, "optB88-vdW": -1.7}, {"member": "hexyne [3-hexyne]", "r²SCAN+rVV10": -0.45, "rev-vdW-DF2": -0.37, "optB88-vdW": -0.55}, {"member": "pyridine", "r²SCAN+rVV10": -0.64, "rev-vdW-DF2": -0.53, "optB88-vdW": -0.74}]}, {"quantity": "the energy of the fastest reaction's top on the full layer, from the reactants, in eV", "methods_and_checks": ["Plane-wave PAW DFT on slabs in the DFT code. Learned potentials proposed the structures, r²SCAN+rVV10 converged them, and any other method is a single point on those. Energies have no zero-point terms. Each member has the fastest of its searched reactions, by transition-state theory at 250 °C and 10 Pa, so the sort can change along the series. A product can fall back until its by-product leaves, or until a further step uses it up, which is assumed to take a second. An H atom that splits off an arriving molecule on a metal is assumed not to return. The layer is one packing in a small periodic cell, on an ideal slab, and a missing molecule repeats in every cell. A real layer has a range of gaps, and boundaries and dirt, and can spread aside to make room. A co-reactant can also change it, as by hydrolysing a silane's remaining ligands. So these numbers don't say whether a real film grows. No barrier in a layer has been checked against a measurement. Forty cases on layers were searched again, from another seed and with twice the effort. In r²SCAN+rVV10, 76 bound states moved by 0.06 eV on average (5% of the binding), and three were lower by 0.2 to 0.9 eV. 126 reactions' tops moved by 0.15 eV (13% of their mean distance from the gas's level): 12 were lower by 0.2 to 1.3 eV, and 14 higher by 0.2 to 1.0. So the fastest rate at 250 °C moved over a hundredfold on 17 of 75 faces. Both searches share their potentials and their rules for sites, and can miss the same path. These are calculated steps on ideal slabs, and no forecast of whether or where a film grows, even where the methods agree. A rule that we built on such steps called 22 of 50 published cases of selective deposition rightly (44%), where always saying “no selectivity” gets 25."], "members": [{"member": "AcOH [acetic acid]", "note": "HfCl₄ → HfCl₃* + Cl*. Its top is a constrained structure, and no saddle.", "r²SCAN+rVV10": -1.14, "rev-vdW-DF2": -0.97, "optB88-vdW": -1.2}, {"member": "BuPO₃H₂ [butylphosphonic acid]", "note": "[C₄H₉O₃P]H* + HfCl₄ → [C₄H₉O₃P]HfCl₃* + HCl, where the inhibitor's group is in square brackets.", "r²SCAN+rVV10": -0.75, "rev-vdW-DF2": -0.5, "optB88-vdW": -0.79}, {"member": "BuSH [butanethiol]", "note": "[C₄H₉S]* + HfCl₄ → Cl* + [C₄H₉S]HfCl₃, where the inhibitor's group is in square brackets. Its top is a constrained structure, and no saddle. Somewhere on its path other bonds changed too, or an inhibitor was pushed up.", "r²SCAN+rVV10": 2.03, "rev-vdW-DF2": 2.2, "optB88-vdW": 2.01}, {"member": "Si(nPr)(OMe)₃ [trimethoxy(propyl)silane]", "note": "HfCl₄ → HfCl₃* + Cl*. Its top is a constrained structure, and no saddle. Somewhere on its path inhibitors have moved across the face, with no barrier calculated for that.", "r²SCAN+rVV10": -2.71, "rev-vdW-DF2": -2.48, "optB88-vdW": -2.61}, {"member": "SiMe₂(NMe₂)₂ [bis(dimethylamino)dimethylsilane]", "note": "HfCl₄ → HfCl₄*, between the inhibitors. Its top is a constrained structure, and no saddle. Somewhere on its path other bonds changed too, or an inhibitor was pushed up.", "r²SCAN+rVV10": -0.39, "rev-vdW-DF2": -0.16, "optB88-vdW": -0.33}, {"member": "SiMe₃(NMe₂) [(dimethylamino)trimethylsilane]", "note": "HfCl₄ → HfCl₃* + Cl*.", "r²SCAN+rVV10": -3.1, "rev-vdW-DF2": -2.83, "optB88-vdW": -2.98}, {"member": "aniline", "note": "[C₆H₆N]* + HfCl₄ → Cl* + [C₆H₆N]HfCl₃, where the inhibitor's group is in square brackets. Its top is a constrained structure, and no saddle.", "r²SCAN+rVV10": 1.07, "rev-vdW-DF2": 1.3, "optB88-vdW": 1.15}, {"member": "butanal", "note": "The products of scission of its Hf–Cl bond didn't keep their bonds as DFT relaxed them. The products of an attack at the O that anchors the inhibitor, with a ligand going to the face's Si didn't keep their bonds as DFT relaxed them."}, {"member": "hexyne [3-hexyne]", "note": "HfCl₄ → HfCl₃* + Cl*. Somewhere on its path other bonds changed too, or an inhibitor was pushed up.", "r²SCAN+rVV10": 0.75, "rev-vdW-DF2": 0.87, "optB88-vdW": 0.78}, {"member": "pyridine", "note": "The products of scission of its Hf–Cl bond didn't keep their bonds as DFT relaxed them. The products of an attack at the N that anchors the inhibitor, with a ligand going to the face's Si didn't keep their bonds as DFT relaxed them."}]}, {"quantity": "the whole precursor's adsorption energy on the layer with one molecule missing, in eV", "methods_and_checks": ["Plane-wave PAW DFT on slabs in the DFT code. Learned potentials proposed the structures, r²SCAN+rVV10 converged them, and any other method is a single point on those. Energies have no zero-point terms. Each member has the fastest of its searched reactions, by transition-state theory at 250 °C and 10 Pa, so the sort can change along the series. A product can fall back until its by-product leaves, or until a further step uses it up, which is assumed to take a second. An H atom that splits off an arriving molecule on a metal is assumed not to return. The layer is one packing in a small periodic cell, on an ideal slab, and a missing molecule repeats in every cell. A real layer has a range of gaps, and boundaries and dirt, and can spread aside to make room. A co-reactant can also change it, as by hydrolysing a silane's remaining ligands. So these numbers don't say whether a real film grows. No barrier in a layer has been checked against a measurement. Forty cases on layers were searched again, from another seed and with twice the effort. In r²SCAN+rVV10, 76 bound states moved by 0.06 eV on average (5% of the binding), and three were lower by 0.2 to 0.9 eV. 126 reactions' tops moved by 0.15 eV (13% of their mean distance from the gas's level): 12 were lower by 0.2 to 1.3 eV, and 14 higher by 0.2 to 1.0. So the fastest rate at 250 °C moved over a hundredfold on 17 of 75 faces. Both searches share their potentials and their rules for sites, and can miss the same path. These are calculated steps on ideal slabs, and no forecast of whether or where a film grows, even where the methods agree. A rule that we built on such steps called 22 of 50 published cases of selective deposition rightly (44%), where always saying “no selectivity” gets 25."], "members": [{"member": "AcOH [acetic acid]", "r²SCAN+rVV10": -2.48, "rev-vdW-DF2": -2.23, "optB88-vdW": -2.36}, {"member": "BuPO₃H₂ [butylphosphonic acid]", "r²SCAN+rVV10": -1.94, "rev-vdW-DF2": -1.69, "optB88-vdW": -2.01}, {"member": "BuSH [butanethiol]", "note": "It binds more strongly beyond a barrier to its entry.", "r²SCAN+rVV10": -0.4, "rev-vdW-DF2": -0.32, "optB88-vdW": -0.5}, {"member": "Si(nPr)(OMe)₃ [trimethoxy(propyl)silane]", "r²SCAN+rVV10": -3.91, "rev-vdW-DF2": -3.65, "optB88-vdW": -3.74}, {"member": "SiMe₂(NMe₂)₂ [bis(dimethylamino)dimethylsilane]", "r²SCAN+rVV10": -3.9, "rev-vdW-DF2": -3.62, "optB88-vdW": -3.74}, {"member": "SiMe₃(NMe₂) [(dimethylamino)trimethylsilane]", "r²SCAN+rVV10": -3.89, "rev-vdW-DF2": -3.68, "optB88-vdW": -3.75}, {"member": "aniline", "r²SCAN+rVV10": -0.85, "rev-vdW-DF2": -0.65, "optB88-vdW": -0.91}, {"member": "butanal", "r²SCAN+rVV10": -1.68, "rev-vdW-DF2": -1.57, "optB88-vdW": -1.72}, {"member": "hexyne [3-hexyne]", "r²SCAN+rVV10": -3.29, "rev-vdW-DF2": -3.07, "optB88-vdW": -3.13}, {"member": "pyridine", "r²SCAN+rVV10": -2.08, "rev-vdW-DF2": -2.0, "optB88-vdW": -2.07}]}, {"quantity": "the energy of the fastest reaction's top on the layer with one molecule missing, from the reactants, in eV", "methods_and_checks": ["Plane-wave PAW DFT on slabs in the DFT code. Learned potentials proposed the structures, r²SCAN+rVV10 converged them, and any other method is a single point on those. Energies have no zero-point terms. Each member has the fastest of its searched reactions, by transition-state theory at 250 °C and 10 Pa, so the sort can change along the series. A product can fall back until its by-product leaves, or until a further step uses it up, which is assumed to take a second. An H atom that splits off an arriving molecule on a metal is assumed not to return. The layer is one packing in a small periodic cell, on an ideal slab, and a missing molecule repeats in every cell. A real layer has a range of gaps, and boundaries and dirt, and can spread aside to make room. A co-reactant can also change it, as by hydrolysing a silane's remaining ligands. So these numbers don't say whether a real film grows. No barrier in a layer has been checked against a measurement. Forty cases on layers were searched again, from another seed and with twice the effort. In r²SCAN+rVV10, 76 bound states moved by 0.06 eV on average (5% of the binding), and three were lower by 0.2 to 0.9 eV. 126 reactions' tops moved by 0.15 eV (13% of their mean distance from the gas's level): 12 were lower by 0.2 to 1.3 eV, and 14 higher by 0.2 to 1.0. So the fastest rate at 250 °C moved over a hundredfold on 17 of 75 faces. Both searches share their potentials and their rules for sites, and can miss the same path. These are calculated steps on ideal slabs, and no forecast of whether or where a film grows, even where the methods agree. A rule that we built on such steps called 22 of 50 published cases of selective deposition rightly (44%), where always saying “no selectivity” gets 25."], "members": [{"member": "AcOH [acetic acid]", "note": "No further reaction was searched, since in the learned potential the precursor reacts freely with the face itself. The products of scission of its Hf–Cl bond didn't keep their bonds as DFT relaxed them."}, {"member": "BuPO₃H₂ [butylphosphonic acid]", "note": "HfCl₄ → HfCl₃* + Cl*. Somewhere on its path other bonds changed too, or an inhibitor was pushed up.", "r²SCAN+rVV10": -1.54, "rev-vdW-DF2": -1.38, "optB88-vdW": -1.58}, {"member": "BuSH [butanethiol]", "note": "[C₄H₉S]* + HfCl₄ → Cl* + [C₄H₉S]HfCl₃, where the inhibitor's group is in square brackets. Its top is a constrained structure, and no saddle. Somewhere on its path other bonds changed too, or an inhibitor was pushed up. Its products apart lie higher still.", "r²SCAN+rVV10": -0.14, "rev-vdW-DF2": 0.03, "optB88-vdW": -0.07}, {"member": "Si(nPr)(OMe)₃ [trimethoxy(propyl)silane]", "note": "HfCl₄ → its products* (Hf–Cl parted). It's taken to have no barrier, which DFT didn't test. Somewhere on its path other bonds changed too, or an inhibitor was pushed up."}, {"member": "SiMe₂(NMe₂)₂ [bis(dimethylamino)dimethylsilane]", "note": "HfCl₄ → HfCl₃* + Cl*. It rises to its products. Somewhere on its path other bonds changed too, or an inhibitor was pushed up."}, {"member": "SiMe₃(NMe₂) [(dimethylamino)trimethylsilane]", "note": "No further reaction was searched, since in the learned potential the precursor reacts freely with the face itself. The products of scission of its Hf–Cl bond didn't keep their bonds as DFT relaxed them."}, {"member": "aniline", "note": "[C₆H₆N]* + HfCl₄ → Cl* + [C₆H₆N]HfCl₃, where the inhibitor's group is in square brackets. Its top is a constrained structure, and no saddle. Its products apart lie higher still.", "r²SCAN+rVV10": -0.29, "rev-vdW-DF2": -0.13, "optB88-vdW": -0.35}, {"member": "butanal", "note": "HfCl₄ → HfCl₃* + Cl*. Somewhere on its path inhibitors have moved across the face, with no barrier calculated for that. Somewhere on its path other bonds changed too, or an inhibitor was pushed up.", "r²SCAN+rVV10": -2.12, "rev-vdW-DF2": -1.96, "optB88-vdW": -2.17}, {"member": "hexyne [3-hexyne]", "note": "HfCl₄ → HfCl₃* + Cl*. Its top is a constrained structure, and no saddle.", "r²SCAN+rVV10": -2.33, "rev-vdW-DF2": -2.17, "optB88-vdW": -2.27}, {"member": "pyridine", "note": "HfCl₄ → HfCl₃* + Cl*.", "r²SCAN+rVV10": -0.41, "rev-vdW-DF2": -0.33, "optB88-vdW": -0.46}]}]}